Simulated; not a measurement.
{"material": "P-1 HfZrO₄(101) [baddeleyite (-101)] on P4₂/mnm PbO₂(100)", "family": "junctions of semiconductors and insulators", "design": {"substrate": "PbO2", "film": "HfZrO4", "fit": 1}, "method": "Our DFT code. r²SCAN+rVV10 with PAW at 480 eV and a dipole correction, on two stoichiometric slabs that meet at one interface, in vacuum. A metal's slab is about 12 Å thick, and another's about 18 to 22 Å, or less in the densest crystals. The learned potential PET-MAD, with D3, thins the strained film, relaxes each slab's far face, and searches the placings of a few stored endings. It moves a magnetic metal, and some other magnets, only as a whole, and those thin as a usual metal does. For up to three pairs of endings, DFT then relaxes up to 6 Å on each side of the interface, with the rest of the film rigid, and the same atoms of each slab alone. The values are those of the pair with the highest work of separation less the cost of its two cuts, which is the potential's less what the bare slabs gain in DFT. Band edges are the unstrained bulk crystals' in HSE06, plus spin–orbit shifts from r²SCAN in VASP where an element is as heavy as Cu (in a magnet, only with Se, Br, Te or I). They are lined up by the atoms' potentials in each slab's middle, and followed to the interface along any field there. Where a metal's carriers enter r²SCAN's own bands, they are read just behind the relaxed atoms. The crystals were relaxed once beforehand in VASP's r²SCAN+rVV10, and PET-MAD ranked their faces.", "check_against_measurements": {"summary": "The valence offsets were compared with published measurements on 103 pairs, whatever face was measured, and the conduction offsets on 40, many of them derived from measured gaps. They were 0.91 and 0.93 eV off (root mean square). Half of the valence offsets were within 0.38 eV, but 19 missed by over 1 eV, and the worst by 3.9 eV. Sorted afterwards, those with a face that is said to be made neutral by a partly filled plane, or with a warning of a field, did no better than predicting no change, and those with a gap of over 6 eV were about 1.2 eV off. The work and the dipole are unchecked. About a fifth of the library was added after this comparison: most of its magnets, ordered alloys and semimetals, every crystal of over 24 atoms, and those with Pr, Nd or a noble gas.", "properties": {"valence offset": {"bar": "missed, with a mean error in a change of 0.92 eV, against a bar of 0.35 and 1.76 for predicting no change", "least_change_taken_as_resolved": "0.95 eV"}, "conduction offset": {"bar": "missed, with a mean error in a change of 0.70 eV, against a bar of 0.35 and 1.42 for predicting no change", "least_change_taken_as_resolved": "0.95 eV"}}}, "no_result": "PbO₂ has no gap in HSE06 with spin–orbit coupling.", "run_times": ["structure search with the learned potential PET-MAD and D3 (114 atoms): 166 s on 16 vCPUs (Intel Xeon).", "r²SCAN+rVV10 potentials and edges of a bulk crystal in our DFT code, 2 runs (6 to 12 atoms): 6 to 19 s each on 16 vCPUs (AMD EPYC, Intel Xeon).", "HSE06 band edges of a bulk crystal in our DFT code, 2 runs (6 to 12 atoms): 9 s each on 16 vCPUs (AMD EPYC)."]}